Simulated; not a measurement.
{"series": "Core-level shifts of the host's atoms around an interstitial guest next to an interstitial O in monoclinic ZrO₂", "what_changes": "the guest and the charge, and with them at times the shape or the kind of site", "about": "These values are gathered from the members' own records, and the series may have further members that aren't given here. A pair of members is compared in the methods that have both. The methods disagree on it if two put it in opposite orders, each by more than any stated margin, and it's otherwise too close to tell if one is within that margin. Signs are counted likewise. A percentage is null where the mean size is within the margin. Agreement between methods doesn't show that they're right.", "quantities": [{"quantity": "the Zr 3d shift of the defect's own Zr, or else of the one whose bonds it changes most, or if our count of bonds finds none, of the one within 5.5 Å that has the largest initial-state shift, against its own site in the perfect crystal (or, if it's on none, the mean of the sites), in eV", "methods_and_checks": ["Each is a ΔSCF shift in VASP, with a whole core hole, on r²SCAN's structure in a cell of 144 sites, and is positive for a higher binding energy. A small v is a vacancy. This method missed its lab check: r²SCAN's shifts of hosts' atoms were a mean 56% off those measured for the same bonds at surfaces, at interfaces and in films, mostly too large at charged defects and too small at neutral ones, and its shifts of guests were 89% off. That of Si–H in silicon had the wrong sign, and no metal's line was checked."], "members": [{"member": "H_i–O_i(+1)", "note": "The Zr is on or near a site of its own, 2.2 Å from the nearest part of the defect, and has 8 O at 2.08 to 2.29 Å. The site of O that holds O and O is of kind 2 of 2, which has 3 Zr at 2.05 to 2.16 Å in the perfect crystal.", "r²SCAN": 0.39, "HSE06": 0.41, "PBEsol": 0.36}, {"member": "H_i–O_i(-1)", "note": "The Zr is on or near a site of its own, 2.2 Å from the nearest part of the defect, and has 8 O at 2.07 to 2.34 Å. A list of an atom's neighbours stops at twelve or fourteen, and may skip mere contacts, so more atoms can lie within its range of lengths. Another Zr's initial-state shift in r²SCAN is the other way, +0.17 eV against this one's -0.23.", "r²SCAN": -0.28, "HSE06": -0.3, "PBEsol": -0.29}], "agreement": {"margin": 0.1, "all methods": {"on_each_member's_sign": {"agree": 2, "disagree": 0}, "on_each_pair's_order": {"agree": 1, "disagree": 0}}, "HSE06 against r²SCAN": {"on_each_member's_sign": {"agree": 2, "disagree": 0}, "on_each_pair's_order": {"agree": 1, "disagree": 0}, "mean_difference": 0.0, "mean_absolute_difference_as_percent_of_the_mean_size": 6.0, "mean_absolute_difference_in_changes_between_members_as_percent_of_their_mean_size": 6.0}, "PBEsol against r²SCAN": {"on_each_member's_sign": {"agree": 2, "disagree": 0}, "on_each_pair's_order": {"agree": 1, "disagree": 0}, "mean_difference": -0.02, "mean_absolute_difference_as_percent_of_the_mean_size": 6.0, "mean_absolute_difference_in_changes_between_members_as_percent_of_their_mean_size": 3.0}}}, {"quantity": "the O 1s shift of any O that is bonded to H, or else of the defect's own O, or else of the one whose bonds it changes most, or if our count of bonds finds none, of the one within 5.5 Å that has the largest initial-state shift, against its own site in the perfect crystal (or, if it's on none, the mean of the sites), in eV", "methods_and_checks": ["Each is a ΔSCF shift in VASP, with a whole core hole, on r²SCAN's structure in a cell of 144 sites, and is positive for a higher binding energy. A small v is a vacancy. This method missed its lab check: r²SCAN's shifts of hosts' atoms were a mean 56% off those measured for the same bonds at surfaces, at interfaces and in films, mostly too large at charged defects and too small at neutral ones, and its shifts of guests were 89% off. That of Si–H in silicon had the wrong sign, and no metal's line was checked."], "members": [{"member": "H_i–O_i(+1)", "note": "The O is on or near a site of its own, 1.0 Å from the nearest part of the defect, and has 1 H at 0.98 Å, 3 Zr at 2.20 to 2.31 Å and 2 O at 2.54 to 2.57 Å. The site of O that holds O and O is of kind 2 of 2, which has 3 Zr at 2.05 to 2.16 Å in the perfect crystal.", "r²SCAN": 2.25, "HSE06": 2.31, "PBEsol": 2.08}, {"member": "H_i–O_i(-1)", "note": "The O is part of the defect itself, on no site of O's own or sharing one, and has 1 H at 0.97 Å, 3 Zr at 2.19 to 2.38 Å and 6 O at 2.32 to 2.65 Å. A list of an atom's neighbours stops at twelve or fourteen, and may skip mere contacts, so more atoms can lie within its range of lengths. Another O shifts the other way, by -0.66 eV in r²SCAN.", "r²SCAN": 0.84, "HSE06": 0.82, "PBEsol": 0.73}], "agreement": {"margin": 0.1, "all methods": {"on_each_member's_sign": {"agree": 2, "disagree": 0}, "on_each_pair's_order": {"agree": 1, "disagree": 0}}, "HSE06 against r²SCAN": {"on_each_member's_sign": {"agree": 2, "disagree": 0}, "on_each_pair's_order": {"agree": 1, "disagree": 0}, "mean_difference": 0.02, "mean_absolute_difference_as_percent_of_the_mean_size": 2.6, "mean_absolute_difference_in_changes_between_members_as_percent_of_their_mean_size": 5.7}, "PBEsol against r²SCAN": {"on_each_member's_sign": {"agree": 2, "disagree": 0}, "on_each_pair's_order": {"agree": 1, "disagree": 0}, "mean_difference": -0.14, "mean_absolute_difference_as_percent_of_the_mean_size": 9.1, "mean_absolute_difference_in_changes_between_members_as_percent_of_their_mean_size": 4.3}}}]}